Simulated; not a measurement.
{"material": "P4/nmm LaCuOSe(100) on P4/nmm BaHCl(101)", "family": "junctions of semiconductors and insulators", "design": {"substrate": "BaHCl", "film": "LaCuOSe", "fit": 1}, "method": "One abrupt interface between two stoichiometric slabs in vacuum, at 0 K, with the film strained to the substrate. Indices are on the axes of each space group's standard setting. Each crystal was relaxed beforehand in r²SCAN+rVV10 in VASP. The learned potential PET-MAD ranked its faces and endings, and with D3 chose the arrangement, and but for magnetic metals and some other magnets set the film's thinning and inner displacements and each slab's far face, which DFT holds as they are. r²SCAN+rVV10 in our DFT code (PAW, 480 eV, dipole correction) relaxed up to 6 Å on each side of the interface, and the same atoms of each slab alone, for up to three pairs of endings. The values are those of the pair with the highest work of separation less the cost of its two cuts, which is the potential's less what the bare slabs gain in DFT. Band edges are those of the unstrained bulk crystals in HSE06, plus any spin–orbit shift from r²SCAN in VASP, lined up by the atoms' potentials in each slab's middle, and followed to the interface along any field there.", "check_against_measurements": {"summary": "The valence offsets were compared with published measurements on 103 pairs, whatever face was measured, and the conduction offsets on 40, many of them derived from measured gaps. They were 0.91 and 0.93 eV off (root mean square). Half of the valence offsets were within 0.38 eV, but 19 missed by over 1 eV, and the worst by 3.9 eV. Sorted afterwards, those with a face that is said to be made neutral by a partly filled plane, or with a warning of a field, did no better than predicting no change, and those with a gap of over 6 eV were about 1.2 eV off. The work and the dipole are unchecked. About a fifth of the library was added after this comparison: most of its magnets, ordered alloys and semimetals, every crystal of over 24 atoms, and those with Pr, Nd or a noble gas.", "properties": {"valence offset": {"bar": "missed, with a mean error in a change of 0.92 eV, against a bar of 0.35 and 1.76 for predicting no change", "least_change_taken_as_resolved": "0.95 eV"}, "conduction offset": {"bar": "missed, with a mean error in a change of 0.70 eV, against a bar of 0.35 and 1.42 for predicting no change", "least_change_taken_as_resolved": "0.95 eV"}}}, "warnings": ["Nothing tests how far the two crystals would react in time, or whether this interface could be grown. Other faces, endings or oxygen contents can give very different values."], "substrate": {"formula": "BaHCl", "space_group": "P4/nmm", "lattice_lengths_A": [4.369, 4.369, 7.188], "face": "(101)", "cells_in_the_ending": 1, "outer_planes_before_relaxing": "Cl, H at 0.6 Å, Ba at 1.3 Å, Ba at 1.7 Å", "on_the_relaxed_bare_face": "each element's outermost atom lies at a depth of 0.0 Å for Cl, 0.4 Å for H and 1.1 Å for Ba", "hse06_gap_eV": 4.43, "r2scan_rvv10_gap_without_spin_orbit_coupling_eV": 3.65, "spin_orbit_coupling_included": true, "bare_ionisation_energy_eV": 6.63, "bare_electron_affinity_eV": 2.2}, "film": {"formula": "LaCuOSe", "space_group": "P4/nmm", "lattice_lengths_A": [4.043, 4.043, 8.748], "face": "(100)", "cells_in_the_ending": 1, "outer_planes_before_relaxing": "LaCuOSe, LaCuOSe at 2.0 Å", "on_the_relaxed_bare_face": "each element's outermost atom lies at a depth of 0.0 Å for Se, 0.1 Å for O, 0.3 Å for La and 0.7 Å for Cu", "note": "The lattice lengths are the unstrained crystal's, and the bare levels the strained film's.", "hse06_gap_eV": 2.62, "r2scan_rvv10_gap_without_spin_orbit_coupling_eV": 1.82, "spin_orbit_coupling_included": true, "bare_ionisation_energy_eV": 4.31, "bare_electron_affinity_eV": 1.68}, "fit": "2 cells of LaCuOSe(100) on 2 of BaHCl(101), with [010] along [10-1], in 73.5 Å² and 132 atoms; the film is strained by +4.0% and −0.1% in the plane and −1.0% along its normal", "values": {"valence_offset_eV": 2.22, "conduction_offset_eV": 0.41, "work_of_separation_J_per_m2": 0.6, "shortest_distance_across_A": 2.53, "interface_dipole_eV": -0.11, "alignment": "staggered (type II), with the lower conduction edge in BaHCl and the higher valence edge in LaCuOSe"}, "standard_errors": {}, "definitions": {"valence_offset_eV": "The film's valence edge less the substrate's.", "conduction_offset_eV": "The film's conduction edge less the substrate's.", "work_of_separation_J_per_m2": "The energy to part the interface into two relaxed slabs, with the film still strained.", "shortest_distance_across_A": "The shortest distance between an atom of the substrate and one of the film.", "interface_dipole_eV": "How far joining raises the film's levels against the substrate's, from where a common vacuum level puts them."}, "search": ["the learned potential PET-MAD, with D3's dispersion, relaxed 32 placings, and has a work of separation of 0.61 J/m² for this one", "BaHCl ends, before relaxing and in one cell of its face, in Cl, H at 0.6 Å, Ba at 1.3 Å, Ba at 1.7 Å", "LaCuOSe ends, before relaxing and in one cell of its face, in LaCuOSe, LaCuOSe at 2.0 Å"], "other_endings": [], "bonding": "shortest distance across 2.53 Å (La–H, the film's atom first); contacts within 1.17 times their covalent radii and 0.7 Å of both atoms' shortest: La–H 2.7 per nm² at 2.53–2.57 Å, La–Cl 2.7 per nm² at 2.98–2.99 Å, O–Ba 1.4 per nm² at 3.14 Å, Se–Ba 2.7 per nm² at 3.31–3.55 Å, Cu–Ba 1.4 per nm² at 3.48 Å", "structure": {"cell_A": [[0.0, 8.411, 0.0], [-8.738, 0.0, 0.0], [0.0, 0.0, 50.4]], "symbols": "Cl H Ba Ba H Cl Cl H Ba Ba H Cl Cl H Ba Ba H Cl Cl H Ba Ba H Cl Cl H Ba Ba H Cl Cl H Ba Ba H Cl Cl H Ba Ba H Cl Cl H Ba Ba H Cl Cl H Ba Ba H Cl Cl H Ba Ba H Cl La Cu O Se La Cu O Se La Cu O Se La Cu O Se La Cu O Se La Cu O Se La Cu O Se La Cu O Se La Cu O Se La Cu O Se La Cu O Se La Cu O Se La Cu O Se La Cu O Se La Cu O Se La Cu O Se La Cu O Se La Cu O Se", "substrate_atoms": 60, "positions_from_the_learned_potential_A": [[-2.18, 3.29, 7.4], [-2.18, 6.68, 7.82], [-4.36, 5.27, 8.54], [-2.18, 0.63, 9.0], [-4.37, 7.77, 9.63], [-4.37, 2.58, 10.37], [-2.18, 5.64, 10.99], [-2.18, 0.45, 11.61], [-4.37, 7.59, 12.37], [-2.18, 2.88, 12.69], [-4.37, 1.6, 13.47], [-4.37, 4.87, 14.04], [-2.18, 7.88, 14.77], [-2.18, 2.74, 15.34], [-4.37, 1.46, 16.12], [-2.18, 5.15, 16.43], [-4.37, 3.87, 17.2], [-4.37, 7.14, 17.78], [-2.18, 1.74, 18.5], [-2.18, 5.01, 19.07], [-4.37, 3.73, 19.85], [-2.2, 7.38, 20.21], [-4.34, 6.14, 21.0], [-4.23, 0.98, 21.48], [-2.12, 4.12, 22.24], [-2.18, 7.38, 23.1], [-4.32, 6.08, 23.87], [-2.15, 1.47, 24.21], [-5.06, 8.26, 24.88], [-4.61, 3.22, 24.53], [-6.55, 3.29, 7.4], [-6.55, 6.68, 7.82], [-8.73, 5.27, 8.54], [-6.55, 0.63, 9.0], [-8.74, 7.77, 9.63], [-8.74, 2.58, 10.37], [-6.55, 5.64, 10.99], [-6.55, 0.45, 11.61], [-8.74, 7.59, 12.37], [-6.55, 2.88, 12.69], [0.0, 1.6, 13.47], [0.0, 4.87, 14.04], [-6.55, 7.88, 14.77], [-6.55, 2.74, 15.34], [0.0, 1.46, 16.12], [-6.55, 5.15, 16.43], [0.0, 3.87, 17.2], [0.0, 7.14, 17.78], [-6.55, 1.74, 18.5], [-6.55, 5.01, 19.07], [0.0, 3.73, 19.85], [-6.53, 7.34, 20.16], [-0.02, 6.18, 20.97], [-0.15, 0.96, 21.52], [-6.6, 4.2, 22.01], [-6.53, 7.18, 22.78], [-0.0, 6.07, 23.6], [-6.55, 1.31, 23.43], [-7.98, 8.19, 24.96], [-8.33, 3.26, 24.87], [-6.57, 7.88, 42.71], [-1.11, 5.79, 42.39], [-5.6, 5.77, 42.87], [-2.11, 7.89, 43.0], [-4.04, 5.78, 41.08], [-0.99, 7.89, 40.83], [-5.17, 7.88, 40.97], [-8.07, 5.78, 40.77], [-6.33, 7.88, 38.86], [-0.9, 5.79, 38.84], [-5.13, 5.78, 38.94], [-2.31, 7.89, 38.84], [-3.91, 5.79, 36.9], [-0.75, 7.88, 36.9], [-5.11, 7.88, 36.9], [-8.04, 5.77, 36.9], [-6.34, 7.87, 34.9], [-0.78, 5.79, 34.9], [-5.15, 5.77, 34.9], [-2.22, 7.89, 34.9], [-3.91, 5.79, 32.9], [-0.75, 7.88, 32.89], [-5.11, 7.88, 32.9], [-8.04, 5.77, 32.9], [-6.34, 7.87, 30.93], [-0.78, 5.77, 30.87], [-5.15, 5.78, 30.9], [-2.24, 7.87, 30.9], [-3.97, 5.79, 28.84], [-0.81, 7.81, 28.93], [-5.1, 7.84, 28.91], [-7.99, 5.77, 28.87], [-6.32, 7.91, 26.94], [-1.1, 5.71, 27.33], [-5.31, 5.8, 26.72], [-2.14, 7.8, 26.76], [-6.57, 3.68, 42.71], [-1.11, 1.58, 42.39], [-5.6, 1.57, 42.87], [-2.11, 3.68, 43.0], [-4.04, 1.57, 41.08], [-0.99, 3.68, 40.83], [-5.17, 3.67, 40.97], [-8.07, 1.58, 40.77], [-6.33, 3.68, 38.86], [-0.9, 1.58, 38.84], [-5.13, 1.57, 38.94], [-2.31, 3.68, 38.84], [-3.91, 1.58, 36.9], [-0.75, 3.67, 36.9], [-5.11, 3.67, 36.9], [-8.04, 1.57, 36.9], [-6.34, 3.66, 34.9], [-0.78, 1.58, 34.9], [-5.15, 1.57, 34.9], [-2.22, 3.68, 34.9], [-3.91, 1.58, 32.9], [-0.75, 3.67, 32.89], [-5.11, 3.67, 32.9], [-8.04, 1.57, 32.9], [-6.36, 3.68, 30.94], [-0.81, 1.59, 30.9], [-5.16, 1.57, 30.9], [-2.25, 3.69, 30.94], [-3.97, 1.57, 28.88], [-0.83, 3.66, 28.97], [-5.12, 3.72, 28.94], [-8.02, 1.55, 28.95], [-6.27, 3.68, 26.99], [-1.15, 1.51, 27.47], [-5.39, 1.57, 27.06], [-2.27, 3.63, 26.96]], "relaxed_positions_A": [[-2.18, 3.29, 7.4], [-2.18, 6.68, 7.82], [-4.36, 5.27, 8.54], [-2.18, 0.63, 9.0], [-4.37, 7.77, 9.63], [-4.37, 2.58, 10.37], [-2.18, 5.64, 10.99], [-2.18, 0.45, 11.61], [-4.37, 7.59, 12.37], [-2.18, 2.88, 12.69], [-4.37, 1.6, 13.47], [-4.37, 4.87, 14.04], [-2.18, 7.88, 14.77], [-2.18, 2.74, 15.34], [-4.37, 1.46, 16.12], [-2.18, 5.15, 16.43], [-4.37, 3.87, 17.2], [-4.37, 7.14, 17.78], [-2.18, 1.74, 18.5], [-2.18, 5.01, 19.07], [-4.37, 3.73, 19.85], [-2.19, 7.4, 20.18], [-4.34, 6.16, 20.99], [-4.23, 0.98, 21.5], [-2.13, 4.09, 22.26], [-2.17, 7.39, 23.08], [-4.32, 6.09, 23.78], [-2.2, 1.42, 24.24], [-4.94, 8.29, 24.83], [-4.61, 3.25, 24.58], [-6.55, 3.29, 7.4], [-6.55, 6.68, 7.82], [-8.73, 5.27, 8.54], [-6.55, 0.63, 9.0], [-8.74, 7.77, 9.63], [-8.74, 2.58, 10.37], [-6.55, 5.64, 10.99], [-6.55, 0.45, 11.61], [-8.74, 7.59, 12.37], [-6.55, 2.88, 12.69], [0.0, 1.6, 13.47], [0.0, 4.87, 14.04], [-6.55, 7.88, 14.77], [-6.55, 2.74, 15.34], [0.0, 1.46, 16.12], [-6.55, 5.15, 16.43], [0.0, 3.87, 17.2], [0.0, 7.14, 17.78], [-6.55, 1.74, 18.5], [-6.55, 5.01, 19.07], [0.0, 3.73, 19.85], [-6.53, 7.35, 20.14], [-0.02, 6.18, 20.95], [-0.14, 0.96, 21.55], [-6.59, 4.18, 22.02], [-6.52, 7.21, 22.77], [0.01, 6.07, 23.56], [-6.53, 1.32, 23.45], [-7.96, 8.17, 24.95], [-8.36, 3.25, 24.87], [-6.59, 7.9, 42.76], [-1.13, 5.8, 42.44], [-5.62, 5.79, 42.91], [-2.13, 7.9, 43.04], [-4.05, 5.79, 41.13], [-1.01, 7.9, 40.87], [-5.19, 7.89, 41.01], [-8.08, 5.8, 40.81], [-6.34, 7.9, 38.9], [-0.92, 5.8, 38.89], [-5.15, 5.79, 38.98], [-2.33, 7.9, 38.89], [-3.93, 5.8, 36.94], [-0.77, 7.89, 36.94], [-5.13, 7.89, 36.94], [-8.06, 5.79, 36.94], [-6.36, 7.88, 34.94], [-0.79, 5.8, 34.94], [-5.16, 5.79, 34.94], [-2.24, 7.9, 34.94], [-3.93, 5.8, 32.94], [-0.77, 7.89, 32.94], [-5.13, 7.89, 32.94], [-8.06, 5.79, 32.94], [-6.35, 7.89, 30.94], [-0.79, 5.77, 30.88], [-5.15, 5.8, 30.93], [-2.25, 7.89, 30.95], [-3.99, 5.8, 28.84], [-0.83, 7.81, 28.99], [-5.12, 7.86, 28.91], [-7.96, 5.79, 28.93], [-6.32, 7.92, 26.92], [-1.1, 5.69, 27.47], [-5.36, 5.8, 26.73], [-2.13, 7.8, 26.84], [-6.59, 3.69, 42.76], [-1.13, 1.59, 42.44], [-5.62, 1.58, 42.91], [-2.13, 3.7, 43.04], [-4.05, 1.58, 41.13], [-1.01, 3.7, 40.87], [-5.19, 3.69, 41.01], [-8.08, 1.59, 40.81], [-6.34, 3.69, 38.9], [-0.92, 1.6, 38.89], [-5.15, 1.59, 38.98], [-2.33, 3.7, 38.89], [-3.93, 1.6, 36.94], [-0.77, 3.69, 36.94], [-5.13, 3.69, 36.94], [-8.06, 1.58, 36.94], [-6.36, 3.68, 34.94], [-0.79, 1.59, 34.94], [-5.16, 1.58, 34.94], [-2.24, 3.7, 34.94], [-3.93, 1.6, 32.94], [-0.77, 3.69, 32.94], [-5.13, 3.69, 32.94], [-8.06, 1.58, 32.94], [-6.37, 3.7, 30.96], [-0.82, 1.6, 30.92], [-5.16, 1.59, 30.93], [-2.26, 3.71, 30.99], [-3.99, 1.58, 28.87], [-0.84, 3.63, 29.03], [-5.15, 3.72, 28.95], [-7.99, 1.57, 29.0], [-6.32, 3.69, 26.99], [-1.13, 1.5, 27.55], [-5.42, 1.59, 27.04], [-2.24, 3.63, 27.02]], "largest_force_eV_per_A": 0.065}, "notes_on_the_results": {"warnings": ["In the slab of LaCuOSe, the elements' potentials have shifted from the bulk's by amounts that differ by 0.33 eV, and their mean places its edges."]}, "run_times": ["structure search with the learned potential PET-MAD and D3 (132 atoms): 250 s on 16 vCPUs (AMD EPYC).", "r²SCAN+rVV10 potentials and edges of a bulk crystal in our DFT code, 2 runs (6 to 8 atoms): 5 s each on 16 vCPUs (AMD EPYC).", "HSE06 band edges of a bulk crystal in our DFT code, 2 runs (6 to 8 atoms): 6 to 14 s each on 16 vCPUs (AMD EPYC, Intel Xeon).", "r²SCAN+rVV10 relaxation of a slab in our DFT code, 3 runs (60 to 132 atoms): 52 to 397 s each on 16 vCPUs (AMD EPYC).", "r²SCAN+rVV10 single point of a slab in our DFT code, 3 runs (60 to 132 atoms): 81 to 261 s each on 16 vCPUs (AMD EPYC, Intel Xeon)."]}